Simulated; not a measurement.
{"material": "P-6m2 NbN(10-10) on Fm-3m PbS(100)", "family": "metals on semiconductors and insulators", "design": {"substrate": "PbS", "film": "NbN P-6m2", "fit": 1}, "method": "One abrupt interface between two stoichiometric slabs in vacuum, at 0 K, with the film strained to the substrate. Indices are on the axes of each space group's standard setting. Each crystal was relaxed beforehand in r²SCAN+rVV10 in VASP. The learned potential PET-MAD ranked its faces and endings, and with D3 chose the arrangement, and but for magnetic metals and some other magnets set the film's thinning and inner displacements and each slab's far face, which DFT holds as they are. r²SCAN+rVV10 in our DFT code (PAW, 480 eV, dipole correction) relaxed up to 6 Å on each side of the interface, and the same atoms of each slab alone, for up to three pairs of endings. The values are those of the pair with the highest work of separation less the cost of its two cuts, which is the potential's less what the bare slabs gain in DFT. Band edges are those of the unstrained bulk crystals in HSE06, plus any spin–orbit shift, lined up by the atoms' potentials in each slab's middle, and followed to the interface along any field there. The spin–orbit shifts of PbS are HSE06's own, on that build. They're how far the whole zone's edges move, against the mean potential, when the coupling is turned on.", "check_against_measurements": {"summary": "The barriers were compared with published measurements on 249 pairs, whatever face was measured and with a pair's two barriers related by its measured gap, and were 0.45 eV off for electrons and 0.53 for holes (root mean square), with the largest misses on wide gaps. Their differences between two substrates under one metal beat predicting none, though for electrons only narrowly without the gaps of over 5 eV, but those between two metals on one substrate didn't: they were 0.44 eV off against 0.38, though 70% of those measured at 0.2 eV or more had the right sign. The works were compared with those of 62 pairs, mostly from liquid drops on ceramics or glass and then raised by 28% (the median by which the solid metals' calculated surface energies exceed their liquids' measured surface tensions), and were 0.76 J/m² too high on average, most of all on nitrides, SiC and diamond, and their differences were worse than predicting none (1.04 against 0.54 J/m²). The dipole is unchecked. Where two metals' barriers were calculated to differ by 0.65 eV or more, the measured difference was typically a third of that, so a ranking of metals is the calculation's, and may not hold in real contacts. The 25 electron barriers that were calculated at 0.6 eV or less, with 1.5 eV or more for holes, were 0.5 eV too low on average. About a fifth of the library was added after this comparison: most of its magnets, ordered alloys and semimetals, every crystal of over 24 atoms, and those with Pr, Nd or a noble gas. Eleven electron barriers with those metals, seven of them Cr's, were then 0.77 eV off, or 0.43 without Cr on BN, which was 2.2 eV too low. Three more were stopped unfinished.", "properties": {"electron barrier": {"bar": "missed, with an error in a change of substrate of 0.63 eV, against a bar of 0.40 and 1.31 for predicting no change", "least_change_taken_as_resolved": "0.65 eV"}, "hole barrier": {"bar": "missed, with an error in a change of substrate of 0.80 eV, against a bar of 0.40 and 1.71 for predicting no change", "least_change_taken_as_resolved": "0.8 eV"}}, "failed": {"a barrier's change between two metals on one substrate": "an error of 0.44 eV, against a bar of 0.40 and 0.38 for predicting no change", "work of separation": "an error in a change of 1.04 J/m², against a bar of 0.45 and 0.54 for predicting no change"}}, "known_limit": "Against measurements of liquid metals on crystals with a gap, this method's works of separation did worse than predicting no change. They are those of ideal, clean faces, and can be many times the measured ones, above all on diamond, SiC and nitrides. Our DFT code often warns that a k-mesh, which is shifted off Γ, lacks the crystal's symmetry. For 107 bulk crystals with that warning, the HSE06 gaps were within 0.1 eV of VASP's. Its effect on the slabs is untested.", "warnings": ["Nothing tests how far the two crystals would react in time, or whether this interface could be grown. Other faces, endings or oxygen contents can give very different values."], "caution": "Some of these results are doubtful; see the notes after them.", "substrate": {"formula": "PbS", "space_group": "Fm-3m", "lattice_lengths_A": [5.944, 5.944, 5.944], "face": "(100)", "cells_in_the_ending": 1, "outer_planes_before_relaxing": "PbS, PbS at 3.0 Å", "on_the_relaxed_bare_face": "each element's outermost atom lies at a depth of 0.0 Å for Pb and 0.0 Å for S", "hse06_gap_eV": 0.3, "r2scan_rvv10_gap_without_spin_orbit_coupling_eV": 0.59, "spin_orbit_coupling_included": true, "bare_ionisation_energy_eV": 4.4, "bare_electron_affinity_eV": 4.1}, "film": {"formula": "NbN", "space_group": "P-6m2", "lattice_lengths_A": [2.948, 2.948, 2.873], "face": "(10-10)", "cells_in_the_ending": 1, "outer_planes_before_relaxing": "N, Nb at 0.9 Å, N at 2.6 Å", "on_the_relaxed_bare_face": "each element's outermost atom lies at a depth of 0.0 Å for N and 0.6 Å for Nb", "note": "The lattice lengths are the unstrained crystal's, and the bare levels the strained film's.", "bare_work_function_eV": 5.46}, "fit": "2 cells of NbN(10-10) on 1 of PbS(100), with [1-21-3] along [011], in 17.7 Å² and 36 atoms; the film is strained by +3.5% and +0.8% in the plane and −1.1% along its normal", "values": {"electron_barrier_eV": 0.28, "hole_barrier_eV": 0.02, "work_of_separation_J_per_m2": 0.76, "shortest_distance_across_A": 3.07, "interface_dipole_eV": 1.08}, "standard_errors": {"electron_barrier_eV": 0.2, "hole_barrier_eV": 0.2, "interface_dipole_eV": 0.2}, "definitions": {"electron_barrier_eV": "The substrate's conduction edge less the Fermi level.", "hole_barrier_eV": "The Fermi level less the substrate's valence edge.", "work_of_separation_J_per_m2": "The energy to part the interface into two relaxed slabs, with the film still strained.", "shortest_distance_across_A": "The shortest distance between an atom of the substrate and one of the film.", "interface_dipole_eV": "How far joining raises the film's levels against the substrate's, from where a common vacuum level puts them.", "standard_errors": "Rough allowances for tied endings, a field in a slab, charge in r²SCAN's bands or a semimetal's gap on the k-mesh. They aren't statistical, and leave out the method's own error."}, "search": ["the learned potential PET-MAD, with D3's dispersion, relaxed 32 placings, and has a work of separation of 0.90 J/m² for this one", "PbS ends, before relaxing and in one cell of its face, in PbS, PbS at 3.0 Å", "NbN ends, before relaxing and in one cell of its face, in N, Nb at 0.9 Å, N at 2.6 Å"], "other_endings": [], "bonding": "shortest distance across 3.07 Å (N–Pb, the film's atom first); contacts within 1.17 times their covalent radii and 0.7 Å of both atoms' shortest: Nb–S 5.7 per nm² at 3.13 Å, Nb–Pb 5.7 per nm² at 3.17 Å", "structure": {"cell_A": [[4.203, 0.0, 0.0], [0.0, 4.203, 0.0], [0.0, 0.0, 48.0]], "symbols": "Pb S Pb S Pb S Pb S Pb S Pb S Pb S Pb S Nb N Nb N Nb N Nb N Nb N Nb N Nb N Nb N Nb N Nb N", "substrate_atoms": 16, "positions_from_the_learned_potential_A": [[2.11, 2.1, 6.99], [0.01, 0.01, 7.03], [0.0, 4.2, 9.81], [2.11, 2.1, 9.76], [2.1, 2.1, 12.92], [0.0, 0.0, 12.92], [0.0, 0.0, 15.89], [2.1, 2.1, 15.89], [2.1, 2.1, 18.86], [0.0, 0.0, 18.86], [0.0, 0.0, 21.83], [2.1, 2.1, 21.83], [2.09, 2.1, 24.9], [4.19, 0.0, 24.9], [0.18, 0.0, 27.83], [1.98, 2.11, 27.63], [3.86, 0.03, 41.01], [1.76, 0.02, 40.24], [2.81, 1.08, 38.55], [0.71, 1.08, 37.69], [3.86, 0.02, 36.01], [1.76, 0.02, 35.17], [2.81, 1.07, 33.47], [0.72, 1.07, 32.65], [1.76, 2.12, 30.84], [1.75, 0.02, 30.27], [1.76, 2.13, 41.01], [3.86, 2.13, 40.24], [0.71, 3.18, 38.55], [2.81, 3.18, 37.69], [1.76, 2.12, 36.01], [3.86, 2.12, 35.17], [0.71, 3.17, 33.48], [2.81, 3.17, 32.65], [3.87, 0.02, 30.95], [3.89, 2.13, 30.28]], "relaxed_positions_A": [[2.11, 2.1, 6.99], [0.01, 0.01, 7.03], [0.0, 4.2, 9.81], [2.11, 2.1, 9.76], [2.1, 2.1, 12.92], [0.0, 0.0, 12.92], [0.0, 0.0, 15.89], [2.1, 2.1, 15.89], [2.1, 2.1, 18.86], [0.0, 0.0, 18.86], [0.0, 0.0, 21.83], [2.1, 2.1, 21.83], [2.06, 2.11, 24.88], [4.14, 0.0, 24.96], [0.08, 0.01, 27.76], [1.95, 2.11, 27.68], [3.9, 0.02, 41.0], [1.8, 0.02, 40.22], [2.85, 1.07, 38.53], [0.74, 1.07, 37.67], [3.9, 0.02, 36.0], [1.8, 0.02, 35.15], [2.85, 1.07, 33.46], [0.74, 1.06, 32.65], [1.8, 2.12, 30.81], [1.79, 0.02, 30.31], [1.8, 2.12, 41.0], [3.9, 2.12, 40.22], [0.74, 3.17, 38.53], [2.85, 3.17, 37.67], [1.8, 2.12, 36.0], [3.9, 2.12, 35.15], [0.75, 3.17, 33.46], [2.85, 3.18, 32.64], [3.9, 0.02, 30.91], [3.92, 2.12, 30.32]], "largest_force_eV_per_A": 0.041}, "notes_on_the_results": {"warnings": ["Spin–orbit coupling may close or invert PbS's gap, so its edges may be out by a few tenths of an eV.", "The Fermi level has reached r²SCAN's own valence band, whose carriers hold it back, so the barriers are less sure. The edges are read just behind the relaxed atoms.", "The comparison with measurements had no search of the whole zone, and took every spin–orbit shift from r²SCAN, so it doesn't test how the edges of PbS are found here."]}, "run_times": ["structure search with the learned potential PET-MAD and D3 (36 atoms): 76 s on 16 vCPUs (AMD EPYC).", "r²SCAN+rVV10 potentials and edges of a bulk crystal in our DFT code (2 atoms): 5 s on 16 vCPUs (AMD EPYC).", "HSE06 band edges of a bulk crystal in our DFT code (2 atoms): 8 s on 16 vCPUs (AMD EPYC).", "r²SCAN+rVV10 relaxation of a slab in our DFT code, 3 runs (16 to 36 atoms): 15 to 57 s each on 16 vCPUs (AMD EPYC).", "r²SCAN+rVV10 single point of a slab in our DFT code, 3 runs (16 to 36 atoms): 11 to 168 s each on 16 vCPUs (AMD EPYC, Intel Xeon).", "HSE06 band edges of PbS, at listed points and over the zone, in our DFT code (2 atoms): 9 s on 16 vCPUs (AMD EPYC).", "HSE06 band edges of PbS over the zone, without and with spin–orbit coupling, each started from r²SCAN, in our DFT code (2 atoms): 54 s on 16 vCPUs (Intel Xeon)."]}